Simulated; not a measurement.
{"film": "amorphous In–Ga–Zn oxide (In:Ga:Zn = 3:1:2)", "defect": "one H in an oxygen vacancy", "series": "Single H atoms in oxygen vacancies in amorphous In–Ga–Zn oxide (In:Ga:Zn = 3:1:2), from site to site", "method": "Plane-wave PAW DFT in our DFT code, at the one k-point (¼, ¼, ¼) and at the film's own fixed lattice. r²SCAN found the structures, with the middle of a smooth cutoff at 330 eV in the searches and then at 540 eV. HSE06, DD-PBE0 and HISS are single points at those structures, at 510 eV. DD-PBE0 has 1/ε∞ = 0.26 of exact exchange, by the film's calculated ε∞, and HISS is a double range-separated hybrid. An even number of electrons was relaxed without spin, and then tested for a lower magnetic state in r²SCAN, but in the hybrids only at saddles with a narrow gap. \"HSE06, relaxed\" is no single point, but has each structure converged again in HSE06. At each charge DFT relaxed starting structures about the site, and for a full shell that stayed there a learned potential proposed more. The lowest form at the site was taken, which needn't be the lowest in the cell. Where hops were searched, it then settled, step by step, into any lower minimum that it reaches with its electrons kept, either over less than 0.2 eV or, if that minimum is no hop away, by a way no higher than its lowest hop. Values are for the settled form unless they say otherwise. Only forms with the H on metal were searched, and a hydroxyl beside trapped electrons may lie lower. Further electrons count as the defect's if a metal within 4.2 Å of the H has a good share of them, so their trap may be a new bond beside it. Some starts at −1 moved metals or an O by 1 to 3 Å to make room for one, and how fast such a form arises is unknown. The learned potential followed up only the first round of those starts, and only where that gave a new or lower form. A hop moves an O or H by over 1.5 Å to another site, or changes what an H is bonded to. It keeps any trapped electrons at every minimum and saddle on its way, and in r²SCAN has a barrier back of at least 0.15 eV. Its barrier is r²SCAN's highest saddle over the start, with no zero-point energy or correction for images. Where it has several, those within 0.1 eV of that one were tested too, and some lower ones, as where its prefactor is large. Its rate adds the waiting time over any of them that lengthens the wait by a quarter or more in some method. An untested one may still be the slowest. A rate is along that one way, and counts no time in any minimum but the start. A hop's end may fall further. A single hop may be undone, so these aren't the activation energies of diffusion. Climbing-image nudged elastic bands (NEBs) ran towards the likeliest neighbouring minima. A saddle was sought at each hump, and any that converged was relaxed down both sides, until saddles, or NEBs with no hump, joined the two ends, or a few rounds had run. The lowest hops found are given, with each sort of end in turn. Rates are from harmonic transition-state theory with quantum modes and no thermal expansion, times Skodje and Truhlar's tunnelling factor for a parabolic barrier. A prefactor is one saddle's rate divided by exp(−barrier/kT), so it includes the zero-point energy, which the barrier leaves out. Every method's rate has r²SCAN's prefactor, in which any other mode within 15 cm⁻¹ of zero counts as 15. The modes are the whole cell's, at the lower cutoff. Structures and charges are r²SCAN's. In, Ga and Zn count as bonded to O within 2.65, 2.35 and 2.5 Å, and to H within 2.45, 2.2 and 2.25. A bond to O is broken or made if it passes that by 0.15 Å on both sides. Coordinates are in Å from the O, the vacant site, the H or the middle of two H.", "film's_making": "The film is modelled by 7 cubic, periodic and stoichiometric cells of 168 atoms, with no surface and no hydrogen of their own. A learned potential cooled each from a melt, at 10 K/ps from 1,900 to 700 K, at no pressure. 1 more of this film's cells was dropped for beginning to crystallise. r²SCAN relaxed the cells to zero pressure, though a cube keeps a shear stress of about 1 GPa, and aged them: it put a vacancy (neutral, and +2) or a proton at each O, or a hydride beside each metal atom, relaxed, undid that and relaxed again, and kept any form that was over 0.04 eV lower with no O–O or metal–metal bond. A wider search can still find lower ones. A sputtered or ALD film isn't made so, and its structure may differ.", "known_errors": "At 34 sites r²SCAN's search was repeated with twice the effort and another seed. Of their 50 lowest barriers, 37 stayed within 0.05 eV. The rest moved by a median of 24%, and three several-fold, mostly as the defect began in another form. At the full cutoff and with opposite finite differences, 12 hops' r²SCAN prefactors moved by 0.08 of a decade (root mean square; 20%), but the harmonic approximation itself wasn't tested. Converged again in cells eight times as large, in r²SCAN at the lower cutoff, 61 barriers moved by 0.10 eV (root mean square; 12% of their mean), and most where the defect rearranges the film widely. Nine more had saddles whose filled level lay over r²SCAN's conduction edge or within 0.3 eV of it, and at least four of those ionised. Even with their electrons kept at the defect, the nine fell by 25% on average (17% in HSE06 at those structures), and two by over 75%. At the same structures, 31 r²SCAN barriers differed in VASP by 0.05 eV (root mean square; 6%). Against the RPA at the same structures, 36 barriers of defects with H were on average 12% lower in r²SCAN, and 7 to 8% in HSE06 and DD-PBE0, while HISS's scattered by 12%. For 24 of bare vacancies, the root mean square difference was 5% in HSE06 and DD-PBE0, 10% in r²SCAN and 14% in HISS.", "lab_check": "We found no measured barrier or rate that is known to be this defect's, so these values are unchecked. Models of films' anneals and transistors' drift that were built on like calculations have missed their tests against measurements.", "cell": {"atoms": "In36 Ga12 Zn24 O96", "side_Å": 12.93, "film's_density_g/cm³": 6.19}, "site": "cell 4, site 139 (InGaZn2), an O that was chosen at random, apart from its cell's others", "charges": [{"charge": "+1", "start": {"vacant_O_site_in_the_perfect_film": {"its_metals_(and_how_many_O_each_has)": "Ga at 1.85 Å (4 O), Zn at 2.02 Å (4 O), Zn at 2.05 Å (4 O), In at 2.11 Å (5 O)", "Bader_charge_e": -1.3, "electron's_potential_energy_over_the_mean_at_O_eV": -0.31}, "hydrogen_is": "H on metal", "hydrogen": [{"nearest_O_Å": 2.55, "its_metals": "Ga at 1.59 Å (3 O), In at 2.03 Å (4 O)", "Bader_charge_e": -0.42}]}, "search": "62 relaxations at neighbouring places, 37 NEBs and 45 saddles", "ionising": "It can give electrons to the conduction band, as it becomes a hydroxyl. In r²SCAN the lowest such way found has its top 1.55 eV over the start. That is only an upper bound, and has no rate, since the band lies well over its true edge at this k-point.", "hops": [{"hop": "from H on metal to a hydroxyl", "saddles_on_the_way": 3, "H_moves_Å": [1.98], "film's_change": {"furthest_move": "O by 2.04 Å", "move_over_0.5_Å": "11 O, 2 Zn, 2 In and 2 Ga", "bonds_broken": "1 Ga–O and 3 Zn–O", "bonds_made": "1 In–O, 2 Ga–O and 4 Zn–O"}, "saddle": {"its_unstable_mode_moves_most": "H", "hydrogen": [{"nearest_O_Å": 1.445, "next_O_Å": 2.58, "between_those_O_Å": 3.8, "nearest_O's_metals": "In at 2.08 Å (6 O), In at 2.09 Å (4 O), Zn at 2.32 Å (5 O)", "its_metals": "Ga at 1.75 Å (3 O), In at 2.04 Å (4 O)", "Bader_charge_e": -0.06}], "atoms_within_3.5_Å_of_the_moving_H_xyz": "H 0.00 0.00 0.00; O -0.53 -0.92 0.98; Ga 0.90 1.08 -1.05; In 0.35 0.74 1.87; O 0.23 0.23 -2.57; Zn -2.78 0.54 -0.66; O 2.69 0.69 -1.34; O 2.05 -2.33 0.56; O 0.49 2.92 -1.31; In -2.05 -2.34 1.02; Zn 0.95 -2.24 2.20; O 2.23 1.64 1.83; O -3.12 -1.30 -0.62; O 1.30 -0.58 3.19", "imaginary_wavenumber_cm⁻¹": 1099}, "end": {"hydrogen_is": "a hydroxyl", "hydrogen": [{"nearest_O_Å": 0.972, "next_O_Å": 2.31, "between_those_O_Å": 3.0, "nearest_O's_metals": "In at 2.13 Å (6 O), Zn at 2.22 Å (4 O), In at 2.32 Å (4 O)", "Bader_charge_e": 0.57}], "trapped_electrons": {"of_the_highest_filled_level": "Ga with 3 O has 19% (and gains 0.61 e), In with 4 O has 16% (and gains 0.48 e)", "closest_of_those_metals": "Ga–In at 2.58 Å, against 3.30 in the perfect film"}}, "end_over_the_start_eV": {"r²SCAN": -0.66, "HSE06": -0.67, "DD-PBE0": -0.67, "HISS": -0.56, "HSE06, relaxed": -0.64}, "barrier_eV": {"r²SCAN": 0.91, "HSE06": 1.0, "DD-PBE0": 1.01, "HISS": 1.18, "HSE06, relaxed": 1.01}, "barrier's_range_across_methods": {"eV": 0.27, "percent_of_their_mean": 26}, "zero-point_change_eV": -0.12, "rates": {"100 °C": {"prefactor_THz": 8100.0, "log10_of_the_rate_per_second": {"r²SCAN": 3.6, "HSE06": 2.4, "DD-PBE0": 2.2, "HISS": -0.1, "HSE06, relaxed": 2.2}, "range_in_decades": 3.7, "H's_rate_over_D's": 3.5}, "250 °C": {"prefactor_THz": 2900.0, "log10_of_the_rate_per_second": {"r²SCAN": 6.7, "HSE06": 5.9, "DD-PBE0": 5.7, "HISS": 4.1, "HSE06, relaxed": 5.7}, "range_in_decades": 2.6, "H's_rate_over_D's": 2.2}, "400 °C": {"prefactor_THz": 1900.0, "log10_of_the_rate_per_second": {"r²SCAN": 8.5, "HSE06": 7.8, "DD-PBE0": 7.7, "HISS": 6.4, "HSE06, relaxed": 7.7}, "range_in_decades": 2.0, "H's_rate_over_D's": 1.9}}, "notes": ["Its prefactor is unusually large, as the modes are much softer at the saddle. The harmonic rate may be too high, or another of its saddles may limit it."]}, {"hop": "from H on metal to a hydroxyl", "saddles_on_the_way": 1, "H_moves_Å": [1.95], "film's_change": {"furthest_move": "Zn by 0.44 Å", "bonds_made": "1 In–O"}, "saddle": {"its_unstable_mode_moves_most": "H", "hydrogen": [{"nearest_O_Å": 1.515, "its_metals": "Ga at 1.72 Å (3 O)", "Bader_charge_e": 0.04}], "atoms_within_3.5_Å_of_the_moving_H_xyz": "H 0.00 0.00 0.00; O -0.20 -0.64 -1.36; Ga 1.05 1.34 0.25; O 2.49 0.38 -0.43; O -0.13 -1.76 1.91; In 0.42 0.10 2.64; Zn -0.82 0.90 -2.44; O 0.41 2.49 -1.09; Ga 1.31 -1.20 -2.33; Zn -1.73 -2.13 -1.25; O -2.47 1.28 -1.20; Zn -3.20 0.30 0.36; O -2.89 -1.56 0.20; O 2.29 -2.31 -1.19; Zn -1.50 3.04 -0.76; O 1.55 2.85 1.29", "imaginary_wavenumber_cm⁻¹": 1201}, "end": {"hydrogen_is": "a hydroxyl", "hydrogen": [{"nearest_O_Å": 0.975, "next_O_Å": 2.63, "between_those_O_Å": 3.43, "nearest_O's_metals": "Ga at 1.92 Å (4 O), Zn at 2.04 Å (5 O), Zn at 2.41 Å (4 O)", "Bader_charge_e": 0.57}], "trapped_electrons": {"of_the_highest_filled_level": "Ga with 3 O has 19% (and gains 0.70 e), In with 4 O has 13% (and gains 0.42 e)", "closest_of_those_metals": "Ga–In at 2.57 Å, against 3.30 in the perfect film"}}, "end_over_the_start_eV": {"r²SCAN": -0.18, "HSE06": -0.16, "DD-PBE0": -0.14, "HISS": 0.03, "HSE06, relaxed": -0.13}, "barrier_eV": {"r²SCAN": 0.99, "HSE06": 1.1, "DD-PBE0": 1.12, "HISS": 1.34, "HSE06, relaxed": 1.1}, "barrier's_range_across_methods": {"eV": 0.36, "percent_of_their_mean": 32}, "zero-point_change_eV": -0.1, "rates": {"100 °C": {"prefactor_THz": 500.0, "log10_of_the_rate_per_second": {"r²SCAN": 1.4, "HSE06": -0.1, "DD-PBE0": -0.4, "HISS": -3.4, "HSE06, relaxed": -0.1}, "range_in_decades": 4.8, "H's_rate_over_D's": 3.8}, "250 °C": {"prefactor_THz": 160.0, "log10_of_the_rate_per_second": {"r²SCAN": 4.7, "HSE06": 3.6, "DD-PBE0": 3.4, "HISS": 1.3, "HSE06, relaxed": 3.6}, "range_in_decades": 3.4, "H's_rate_over_D's": 2.3}, "400 °C": {"prefactor_THz": 100.0, "log10_of_the_rate_per_second": {"r²SCAN": 6.6, "HSE06": 5.8, "DD-PBE0": 5.6, "HISS": 3.9, "HSE06, relaxed": 5.8}, "range_in_decades": 2.7, "H's_rate_over_D's": 1.9}}}, {"hop": "H moves among the metals", "saddles_on_the_way": 5, "H_moves_Å": [4.22], "film's_change": {"furthest_move": "O by 1.97 Å", "move_over_0.5_Å": "22 O, 3 In, 4 Zn and 1 Ga", "bonds_broken": "4 In–O, 1 Ga–O and 5 Zn–O", "bonds_made": "6 In–O, 2 Ga–O and 1 Zn–O"}, "saddle": {"its_unstable_mode_moves_most": "H", "hydrogen": [{"nearest_O_Å": 2.284, "its_metals": "Zn at 1.63 Å (3 O), Zn at 1.99 Å (3 O), Zn at 2.11 Å (3 O)", "Bader_charge_e": -0.46}], "atoms_within_3.5_Å_of_the_moving_H_xyz": "H 0.00 0.00 0.00; Zn -0.63 -1.36 -0.62; Zn 1.41 1.05 0.94; Zn -1.43 1.54 0.22; O 0.48 2.23 -0.16; Zn 0.45 1.21 -1.89; O -1.00 -1.69 1.55; O -0.42 -0.49 -2.44; O -1.21 1.34 2.07; Zn -0.43 -0.30 2.81; O 1.44 0.20 2.65; O 3.08 0.06 0.54; O 2.42 0.90 -1.99; Ga 3.13 -0.61 -1.21; O -1.01 -3.17 -0.80", "imaginary_wavenumber_cm⁻¹": 204}, "end": {"hydrogen_is": "H on metal", "hydrogen": [{"nearest_O_Å": 2.517, "its_metals": "Zn at 1.63 Å (3 O), Zn at 1.63 Å (3 O)", "Bader_charge_e": -0.39}]}, "end_over_the_start_eV": {"r²SCAN": 0.85, "HSE06": 0.61, "DD-PBE0": 0.58, "HISS": 0.19, "HSE06, relaxed": 0.63}, "barrier_eV": {"r²SCAN": 1.44, "HSE06": 1.22, "DD-PBE0": 1.19, "HISS": 0.86, "HSE06, relaxed": 1.24}, "barrier's_range_across_methods": {"eV": 0.59, "percent_of_their_mean": 49}, "zero-point_change_eV": 0.11, "rates": {"100 °C": {"prefactor_THz": 0.15, "log10_of_the_rate_per_second": {"r²SCAN": -8.3, "HSE06": -5.3, "DD-PBE0": -5.0, "HISS": -0.4, "HSE06, relaxed": -5.5}, "range_in_decades": 7.9, "H's_rate_over_D's": 1.5}, "250 °C": {"prefactor_THz": 0.27, "log10_of_the_rate_per_second": {"r²SCAN": -2.5, "HSE06": -0.3, "DD-PBE0": -0.1, "HISS": 3.2, "HSE06, relaxed": -0.5}, "range_in_decades": 5.7, "H's_rate_over_D's": 1.3}, "400 °C": {"prefactor_THz": 0.34, "log10_of_the_rate_per_second": {"r²SCAN": 0.7, "HSE06": 2.4, "DD-PBE0": 2.6, "HISS": 5.1, "HSE06, relaxed": 2.3}, "range_in_decades": 4.4, "H's_rate_over_D's": 1.3}}}]}], "note_on_the_runs": "A run of rough relaxations has up to four, with the time of all and the steps of the longest.", "run_times": ["rough r²SCAN relaxations of a search, in our DFT code, 23 runs (168 atoms): 362 to 746 s each on 8 vCPUs (AMD EPYC).", "rough r²SCAN bands, with their saddles and descents, in our DFT code, 37 runs (168 atoms): 147 to 2,199 s each on 8 vCPUs (AMD EPYC).", "r²SCAN saddle search and single point, in our DFT code, 4 runs (168 atoms): 233 to 322 s each on 8 vCPUs (AMD EPYC).", "single points in HSE06, DD-PBE0, HISS, with the search for lower states, in our DFT code, 6 runs (168 atoms): 41 to 64 s each on one H200.", "HSE06 saddle search and single point, in our DFT code, 3 runs (168 atoms): 37 to 42 s each on one H200.", "r²SCAN relaxation and single point, in our DFT code, 3 runs (168 atoms): 220 to 261 s each on 8 vCPUs (AMD EPYC).", "HSE06 relaxation and single point, in our DFT code, 3 runs (168 atoms): 21 to 28 s each on one H200.", "the whole cell's rough r²SCAN force constants, by finite differences, in our DFT code, 4 runs (168 atoms): 164 to 200 s each on one H200."]}